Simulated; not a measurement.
{"material": "P-3m1 SrMg₂Bi₂(10-11) on P-3m1 Sm₂O₂Se(01-11)", "family": "junctions of semiconductors and insulators", "design": {"substrate": "Sm2O2Se", "film": "SrMg2Bi2", "fit": 1}, "method": "One abrupt interface between two stoichiometric slabs in vacuum, at 0 K, with the film strained to the substrate. Indices are on the axes of each space group's standard setting. Each crystal was relaxed beforehand in r²SCAN+rVV10 in VASP. The learned potential PET-MAD ranked its faces and endings, and with D3 chose the arrangement, and but for magnetic metals and some other magnets set the film's thinning and inner displacements and each slab's far face, which DFT holds as they are. r²SCAN+rVV10 in our DFT code (PAW, 480 eV, dipole correction) relaxed up to 6 Å on each side of the interface, and the same atoms of each slab alone, for up to three pairs of endings. The values are those of the pair with the highest work of separation less the cost of its two cuts, which is the potential's less what the bare slabs gain in DFT. Band edges are those of the unstrained bulk crystals in HSE06, plus any spin–orbit shift, lined up by the atoms' potentials in each slab's middle, and followed to the interface along any field there. The spin–orbit shifts of SrMg₂Bi₂ are HSE06's own, on that build. They're how far the whole zone's edges move, against the mean potential, when the coupling is turned on. The spin–orbit shifts of Sm₂O₂Se are from r²SCAN in VASP.", "check_against_measurements": {"summary": "The valence offsets were compared with published measurements on 103 pairs, whatever face was measured, and the conduction offsets on 40, many of them derived from measured gaps. They were 0.91 and 0.93 eV off (root mean square). Half of the valence offsets were within 0.38 eV, but 19 missed by over 1 eV, and the worst by 3.9 eV. Sorted afterwards, those with a face that is said to be made neutral by a partly filled plane, or with a warning of a field, did no better than predicting no change, and those with a gap of over 6 eV were about 1.2 eV off. The work and the dipole are unchecked. About a fifth of the library was added after this comparison: most of its magnets, ordered alloys and semimetals, every crystal of over 24 atoms, and those with Pr, Nd or a noble gas.", "properties": {"valence offset": {"bar": "missed, with a mean error in a change of 0.92 eV, against a bar of 0.35 and 1.76 for predicting no change", "least_change_taken_as_resolved": "0.95 eV"}, "conduction offset": {"bar": "missed, with a mean error in a change of 0.70 eV, against a bar of 0.35 and 1.42 for predicting no change", "least_change_taken_as_resolved": "0.95 eV"}}}, "known_limit": "Where our DFT code holds a lanthanide's 4f shell in the core, it uses pslibrary's PAW files with an added f projector. That projector was set by agreement with VASP, so a repeat in VASP isn't wholly independent.", "warnings": ["The 4f electrons of Sm are held in the core, as for a trivalent atom, by pslibrary's PAW files with an added f projector that was set by agreement with VASP.", "Nothing tests how far the two crystals would react in time, or whether this interface could be grown. Other faces, endings or oxygen contents can give very different values."], "caution": "Some of these results are doubtful; see the notes after them.", "substrate": {"formula": "Sm2O2Se", "space_group": "P-3m1", "lattice_lengths_A": [3.927, 3.927, 6.93], "face": "(01-11)", "cells_in_the_ending": 1, "outer_planes_before_relaxing": "O, Sm₂Se at 0.9 Å, O at 1.8 Å", "on_the_relaxed_bare_face": "each element's outermost atom lies at a depth of 0.0 Å for O, 0.5 Å for Se and 0.6 Å for Sm", "hse06_gap_eV": 2.97, "r2scan_rvv10_gap_without_spin_orbit_coupling_eV": 2.46, "spin_orbit_coupling_included": true, "bare_ionisation_energy_eV": 5.16, "bare_electron_affinity_eV": 2.19}, "film": {"formula": "SrMg2Bi2", "space_group": "P-3m1", "lattice_lengths_A": [4.796, 4.796, 7.939], "face": "(10-11)", "cells_in_the_ending": 1, "outer_planes_before_relaxing": "Mg, SrBi at 0.9 Å, Bi at 1.4 Å, Mg at 2.1 Å", "on_the_relaxed_bare_face": "each element's outermost atom lies at a depth of 0.0 Å for Mg, 0.2 Å for Bi and 0.7 Å for Sr", "note": "The lattice lengths are the unstrained crystal's, and the bare levels the strained film's.", "hse06_gap_eV": 0.48, "r2scan_rvv10_gap_without_spin_orbit_coupling_eV": 1.14, "spin_orbit_coupling_included": true, "bare_ionisation_energy_eV": 3.45, "bare_electron_affinity_eV": 2.97}, "fit": "2 cells of SrMg₂Bi₂(10-11) on 3 of Sm₂O₂Se(01-11), with [2-1-1-3] along [10-1-1], in 90.9 Å² and 150 atoms; the film is strained by +4.7% and +1.1% in the plane and −1.1% along its normal", "values": {"valence_offset_eV": 2.02, "conduction_offset_eV": -0.47, "work_of_separation_J_per_m2": 0.71, "shortest_distance_across_A": 1.97, "interface_dipole_eV": 0.31, "alignment": "straddling (type I), with the lower conduction edge in SrMg₂Bi₂ and the higher valence edge in SrMg₂Bi₂"}, "standard_errors": {}, "definitions": {"valence_offset_eV": "The film's valence edge less the substrate's.", "conduction_offset_eV": "The film's conduction edge less the substrate's.", "work_of_separation_J_per_m2": "The energy to part the interface into two relaxed slabs, with the film still strained.", "shortest_distance_across_A": "The shortest distance between an atom of the substrate and one of the film.", "interface_dipole_eV": "How far joining raises the film's levels against the substrate's, from where a common vacuum level puts them."}, "search": ["the learned potential PET-MAD, with D3's dispersion, relaxed 32 placings, and has a work of separation of 0.73 J/m² for this one", "Sm₂O₂Se ends, before relaxing and in one cell of its face, in O, Sm₂Se at 0.9 Å, O at 1.8 Å", "SrMg₂Bi₂ ends, before relaxing and in one cell of its face, in Mg, SrBi at 0.9 Å, Bi at 1.4 Å, Mg at 2.1 Å", "the potential has no spin, and was given Y in place of Sm"], "other_endings": [], "bonding": "shortest distance across 1.97 Å (Mg–O, the film's atom first); contacts within 1.17 times their covalent radii and 0.7 Å of both atoms' shortest: Mg–O 1.1 per nm² at 1.97 Å, Sr–O 1.1 per nm² at 2.56 Å, Mg–Se 1.1 per nm² at 2.61 Å, Bi–Sm 4.4 per nm² at 3.58–3.65 Å, Sr–Sm 1.1 per nm² at 4.17 Å", "structure": {"cell_A": [[5.89, 7.72, 0.0], [-5.89, 7.72, 0.0], [0.0, 0.0, 51.2]], "symbols": "O Sm Se Sm O O Sm Se Sm O O Sm Se Sm O O Sm Se Sm O O Sm Se Sm O O Sm Se Sm O O Sm Se Sm O O Sm Se Sm O O Sm Se Sm O O Sm Se Sm O O Sm Se Sm O O Sm Se Sm O O Sm Se Sm O O Sm Se Sm O O Sm Se Sm O O Sm Se Sm O O Sm Se Sm O O Sm Se Sm O Mg Bi Sr Bi Mg Mg Bi Sr Bi Mg Mg Bi Sr Bi Mg Mg Bi Sr Bi Mg Mg Bi Sr Bi Mg Mg Bi Sr Bi Mg Mg Bi Sr Bi Mg Mg Bi Sr Bi Mg Mg Bi Sr Bi Mg Mg Bi Sr Bi Mg Mg Bi Sr Bi Mg Mg Bi Sr Bi Mg", "substrate_atoms": 90, "positions_from_the_learned_potential_A": [[1.96, 10.81, 6.79], [-0.0, 9.85, 7.32], [0.0, 15.11, 7.21], [1.96, 12.83, 7.67], [-0.0, 11.89, 8.37], [0.0, 9.29, 9.48], [1.96, 8.28, 10.16], [-3.93, 5.97, 10.37], [0.0, 11.34, 10.51], [1.97, 10.36, 11.19], [1.96, 7.82, 12.38], [-3.93, 6.79, 13.14], [-0.0, 12.21, 13.27], [1.96, 9.92, 13.41], [0.0, 8.88, 14.16], [-3.93, 6.33, 15.43], [0.0, 13.01, 16.19], [1.96, 10.72, 16.32], [-0.0, 8.42, 16.46], [0.0, 15.11, 17.22], [0.0, 12.55, 18.41], [2.01, 11.59, 19.07], [-0.01, 9.27, 19.2], [0.02, 14.62, 19.37], [-3.88, 5.94, 20.05], [2.06, 11.03, 21.23], [-0.0, 10.18, 21.78], [-1.89, 7.83, 22.38], [-3.93, 5.42, 22.2], [-0.02, 12.3, 22.18], [-1.96, 10.81, 6.79], [-3.93, 9.85, 7.32], [1.96, 7.4, 7.21], [-1.96, 12.83, 7.67], [1.96, 4.17, 8.37], [-3.93, 9.29, 9.48], [-1.96, 8.28, 10.16], [3.93, 5.97, 10.37], [1.96, 3.62, 10.51], [-1.96, 10.36, 11.19], [-1.96, 7.82, 12.38], [3.93, 6.79, 13.14], [1.96, 4.49, 13.27], [-1.96, 9.92, 13.41], [-3.93, 8.88, 14.16], [3.93, 6.33, 15.43], [1.96, 5.29, 16.19], [-1.96, 10.72, 16.32], [-3.93, 8.42, 16.46], [1.96, 7.39, 17.22], [1.92, 4.84, 18.41], [-2.02, 11.58, 19.06], [-3.94, 9.24, 19.32], [1.91, 6.92, 19.41], [3.89, 5.96, 20.01], [-2.11, 11.07, 21.24], [-3.89, 10.17, 22.19], [0.03, 0.09, 22.26], [3.93, 5.47, 22.12], [2.08, 4.57, 23.09], [-0.0, 3.09, 6.79], [3.93, 9.85, 7.32], [-1.96, 7.4, 7.21], [-0.0, 5.11, 7.67], [-1.96, 4.17, 8.37], [3.93, 9.29, 9.48], [-0.0, 0.56, 10.16], [-0.0, 5.97, 10.37], [-1.96, 3.62, 10.51], [0.0, 2.64, 11.19], [-0.0, 0.1, 12.38], [0.0, 6.79, 13.14], [-1.96, 4.49, 13.27], [-0.0, 2.2, 13.41], [3.93, 8.88, 14.16], [-0.0, 6.33, 15.43], [-1.96, 5.29, 16.19], [-0.0, 3.0, 16.32], [3.93, 8.42, 16.46], [-1.96, 7.39, 17.22], [-1.92, 4.84, 18.42], [0.01, 3.85, 19.18], [3.95, 9.24, 19.28], [-1.93, 6.93, 19.43], [-0.01, 5.89, 20.18], [0.04, 3.37, 21.45], [3.91, 10.07, 22.03], [1.88, 7.81, 22.29], [-0.0, 5.41, 22.46], [-2.04, 4.38, 22.98], [-3.7, 6.23, 44.41], [-1.03, 5.23, 44.22], [-0.49, 8.76, 43.8], [0.0, 12.24, 43.69], [2.6, 11.19, 42.8], [-0.72, 5.49, 41.32], [-0.96, 8.38, 40.5], [-0.4, 11.92, 40.22], [-2.81, 3.85, 39.94], [-3.07, 6.73, 39.19], [-0.58, 8.7, 37.61], [-0.83, 11.59, 36.86], [2.65, 11.24, 36.58], [-2.7, 7.02, 36.3], [-0.01, 6.04, 35.55], [-0.47, 11.88, 33.97], [2.22, 10.9, 33.22], [-3.13, 6.69, 32.94], [0.35, 6.33, 32.66], [0.1, 9.21, 31.91], [2.59, 11.19, 30.34], [-3.56, 6.35, 29.58], [-0.06, 5.99, 29.3], [0.46, 9.52, 29.02], [0.22, 12.4, 28.24], [-3.23, 6.64, 26.69], [-0.5, 5.68, 26.0], [-0.01, 8.98, 25.68], [0.51, 12.53, 25.35], [-2.53, 4.04, 24.88], [-0.75, 2.37, 44.41], [-3.97, 9.09, 44.22], [2.45, 4.9, 43.8], [2.95, 8.38, 43.69], [5.55, 7.33, 42.8], [-3.67, 9.35, 41.32], [1.98, 4.52, 40.5], [2.54, 8.06, 40.22], [-5.76, 7.71, 39.94], [-0.12, 2.87, 39.19], [2.37, 4.84, 37.61], [2.11, 7.73, 36.86], [5.6, 7.38, 36.58], [0.24, 3.16, 36.3], [-2.96, 9.9, 35.55], [2.48, 8.02, 33.97], [5.17, 7.04, 33.22], [-0.19, 2.83, 32.94], [-2.59, 10.19, 32.66], [3.04, 5.35, 31.91], [5.53, 7.33, 30.34], [-0.61, 2.49, 29.58], [-3.04, 9.86, 29.2], [3.42, 5.67, 28.99], [3.16, 8.56, 28.27], [-0.23, 2.77, 26.71], [-3.53, 9.44, 25.73], [2.69, 5.09, 25.52], [3.48, 8.9, 25.41], [-5.74, 7.7, 24.84]], "relaxed_positions_A": [[1.96, 10.81, 6.79], [-0.0, 9.85, 7.32], [0.0, 15.11, 7.21], [1.96, 12.83, 7.67], [-0.0, 11.89, 8.37], [0.0, 9.29, 9.48], [1.96, 8.28, 10.16], [-3.93, 5.97, 10.37], [0.0, 11.34, 10.51], [1.97, 10.36, 11.19], [1.96, 7.82, 12.38], [-3.93, 6.79, 13.14], [0.0, 12.21, 13.27], [1.96, 9.92, 13.41], [0.0, 8.88, 14.16], [-3.93, 6.33, 15.43], [0.0, 13.01, 16.19], [1.96, 10.72, 16.32], [0.0, 8.42, 16.46], [0.0, 15.11, 17.22], [-0.0, 12.55, 18.47], [2.01, 11.53, 19.18], [-0.01, 9.25, 19.3], [0.02, 14.63, 19.49], [-3.88, 5.91, 20.21], [2.09, 10.98, 21.39], [-0.01, 10.07, 22.0], [-1.9, 7.77, 22.59], [-3.91, 5.39, 22.44], [-0.01, 12.22, 22.43], [-1.96, 10.81, 6.79], [-3.93, 9.85, 7.32], [1.96, 7.4, 7.21], [-1.96, 12.83, 7.67], [1.96, 4.17, 8.37], [-3.93, 9.29, 9.48], [-1.96, 8.28, 10.16], [3.93, 5.97, 10.37], [1.96, 3.62, 10.51], [-1.96, 10.36, 11.19], [-1.96, 7.82, 12.38], [3.93, 6.79, 13.14], [1.96, 4.49, 13.27], [-1.96, 9.92, 13.41], [-3.93, 8.88, 14.16], [3.93, 6.33, 15.43], [1.96, 5.29, 16.19], [-1.96, 10.72, 16.32], [-3.93, 8.42, 16.46], [1.96, 7.39, 17.22], [1.92, 4.84, 18.48], [-2.02, 11.53, 19.19], [-3.94, 9.2, 19.42], [1.92, 6.93, 19.53], [3.89, 5.93, 20.18], [-2.13, 11.03, 21.42], [-3.89, 10.08, 22.45], [0.05, 0.03, 22.49], [3.91, 5.45, 22.39], [2.07, 4.49, 23.41], [-0.0, 3.09, 6.79], [3.93, 9.85, 7.32], [-1.96, 7.4, 7.21], [-0.0, 5.11, 7.67], [-1.96, 4.17, 8.37], [3.93, 9.29, 9.48], [-0.0, 0.56, 10.16], [-0.0, 5.97, 10.37], [-1.96, 3.62, 10.51], [0.0, 2.64, 11.19], [0.0, 0.1, 12.38], [0.0, 6.79, 13.14], [-1.96, 4.49, 13.27], [0.0, 2.2, 13.41], [3.93, 8.88, 14.16], [0.0, 6.33, 15.43], [-1.96, 5.29, 16.19], [0.0, 3.0, 16.32], [3.93, 8.42, 16.46], [-1.96, 7.39, 17.22], [-1.92, 4.83, 18.48], [0.01, 3.79, 19.3], [3.95, 9.2, 19.38], [-1.94, 6.93, 19.54], [-0.01, 5.87, 20.35], [0.04, 3.32, 21.63], [3.92, 9.96, 22.27], [1.87, 7.75, 22.48], [-0.0, 5.38, 22.71], [-2.04, 4.29, 23.29], [-3.72, 6.16, 44.71], [-1.05, 5.16, 44.53], [-0.52, 8.69, 44.1], [-0.02, 12.17, 44.0], [2.58, 11.12, 43.11], [-0.74, 5.42, 41.62], [-0.99, 8.31, 40.8], [-0.43, 11.85, 40.52], [-2.83, 3.78, 40.25], [-3.09, 6.66, 39.49], [-0.6, 8.63, 37.92], [-0.86, 11.52, 37.16], [2.63, 11.17, 36.88], [-2.73, 6.95, 36.61], [-0.04, 5.97, 35.85], [-0.49, 11.81, 34.28], [2.2, 10.83, 33.52], [-3.15, 6.62, 33.25], [0.33, 6.27, 32.97], [0.07, 9.15, 32.21], [2.56, 11.12, 30.64], [-3.58, 6.28, 29.89], [-0.09, 5.92, 29.63], [0.43, 9.45, 29.32], [0.18, 12.32, 28.56], [-3.22, 6.59, 27.02], [-0.5, 5.63, 26.29], [-0.01, 8.95, 26.02], [0.51, 12.49, 25.64], [-2.53, 3.97, 25.18], [-0.78, 2.3, 44.71], [-4.0, 9.02, 44.53], [2.43, 4.83, 44.1], [2.92, 8.31, 44.0], [5.52, 7.26, 43.11], [-3.69, 9.28, 41.62], [1.96, 4.45, 40.8], [2.52, 7.99, 40.52], [-5.78, 7.64, 40.25], [-0.15, 2.8, 39.49], [2.34, 4.77, 37.92], [2.09, 7.66, 37.16], [5.57, 7.31, 36.88], [0.22, 3.09, 36.61], [-2.98, 9.83, 35.85], [2.45, 7.95, 34.28], [5.14, 6.97, 33.52], [-0.21, 2.76, 33.25], [-2.62, 10.12, 32.97], [3.02, 5.29, 32.21], [5.51, 7.26, 30.64], [-0.64, 2.43, 29.89], [-3.07, 9.8, 29.55], [3.38, 5.59, 29.28], [3.13, 8.48, 28.56], [-0.23, 2.7, 27.04], [-3.53, 9.37, 26.01], [2.69, 5.01, 25.84], [3.47, 8.82, 25.67], [-5.75, 7.65, 25.1]], "largest_force_eV_per_A": 0.025}, "notes_on_the_results": {"warnings": ["The comparison with measurements had no search of the whole zone, and took every spin–orbit shift from r²SCAN, so it doesn't test how the edges of SrMg₂Bi₂ are found here."]}, "run_times": ["structure search with the learned potential PET-MAD and D3 (150 atoms): 204 s on 16 vCPUs (AMD EPYC).", "r²SCAN+rVV10 potentials and edges of a bulk crystal in our DFT code, 2 runs (5 atoms): 5 to 9 s each on 16 vCPUs (AMD EPYC, Intel Xeon).", "HSE06 band edges of a bulk crystal in our DFT code (5 atoms): 87 s on 16 vCPUs (Intel Xeon).", "HSE06 band edges of a bulk crystal in our DFT code (5 atoms): 10 s on 16 vCPUs (AMD EPYC).", "r²SCAN+rVV10 relaxation of a slab in our DFT code, 3 runs (60 to 150 atoms): 221 to 900 s each on 16 vCPUs (AMD EPYC, Intel Xeon).", "r²SCAN+rVV10 single point of a slab in our DFT code, 3 runs (60 to 150 atoms): 40 to 124 s each on 16 vCPUs (AMD EPYC, Intel Xeon).", "HSE06 band edges of Sm₂O₂Se, at listed points and over the zone, in our DFT code (5 atoms): 13 s on 16 vCPUs (AMD EPYC).", "HSE06 band edges of SrMg₂Bi₂, at listed points and over the zone, in our DFT code (5 atoms): 22 s on 16 vCPUs (Intel Xeon).", "HSE06 band edges of SrMg₂Bi₂ over the zone, without and with spin–orbit coupling, each started from r²SCAN, in our DFT code (5 atoms): 219 s on 16 vCPUs (Intel Xeon)."]}